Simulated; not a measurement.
{"material": "P-42₁c Pd₄S(001) on P4₂/nmc ZrO₂(001)", "family": "metals on semiconductors and insulators", "design": {"substrate": "ZrO2 P4_2/nmc", "film": "Pd4S", "fit": 1}, "method": "One abrupt interface between two stoichiometric slabs in vacuum, at 0 K, with the film strained to the substrate. Indices are on the axes of each space group's standard setting. Each crystal was relaxed beforehand in r²SCAN+rVV10 in VASP. The learned potential PET-MAD ranked its faces and endings, and with D3 chose the arrangement, and but for magnetic metals and some other magnets set the film's thinning and inner displacements and each slab's far face, which DFT holds as they are. r²SCAN+rVV10 in our DFT code (PAW, 480 eV, dipole correction) relaxed up to 6 Å on each side of the interface, and the same atoms of each slab alone, for up to three pairs of endings. The values are those of the pair with the highest work of separation less the cost of its two cuts, which is the potential's less what the bare slabs gain in DFT. Band edges are those of the unstrained bulk crystals in HSE06, plus any spin–orbit shift from r²SCAN in VASP, lined up by the atoms' potentials in each slab's middle, and followed to the interface along any field there.", "check_against_measurements": {"summary": "The barriers were compared with published measurements on 249 pairs, whatever face was measured and with a pair's two barriers related by its measured gap, and were 0.45 eV off for electrons and 0.53 for holes (root mean square), with the largest misses on wide gaps. Their differences between two substrates under one metal beat predicting none, though for electrons only narrowly without the gaps of over 5 eV, but those between two metals on one substrate didn't: they were 0.44 eV off against 0.38, though 70% of those measured at 0.2 eV or more had the right sign. The works were compared with those of 62 pairs, mostly from liquid drops on ceramics or glass and then raised by 28% (the median by which the solid metals' calculated surface energies exceed their liquids' measured surface tensions), and were 0.76 J/m² too high on average, most of all on nitrides, SiC and diamond, and their differences were worse than predicting none (1.04 against 0.54 J/m²). The dipole is unchecked. Where two metals' barriers were calculated to differ by 0.65 eV or more, the measured difference was typically a third of that, so a ranking of metals is the calculation's, and may not hold in real contacts. The 25 electron barriers that were calculated at 0.6 eV or less, with 1.5 eV or more for holes, were 0.5 eV too low on average. About a fifth of the library was added after this comparison: most of its magnets, ordered alloys and semimetals, every crystal of over 24 atoms, and those with Pr, Nd or a noble gas. Eleven electron barriers with those metals, seven of them Cr's, were then 0.77 eV off, or 0.43 without Cr on BN, which was 2.2 eV too low. Three more were stopped unfinished.", "properties": {"electron barrier": {"bar": "missed, with an error in a change of substrate of 0.63 eV, against a bar of 0.40 and 1.31 for predicting no change", "least_change_taken_as_resolved": "0.65 eV"}, "hole barrier": {"bar": "missed, with an error in a change of substrate of 0.80 eV, against a bar of 0.40 and 1.71 for predicting no change", "least_change_taken_as_resolved": "0.8 eV"}}, "failed": {"a barrier's change between two metals on one substrate": "an error of 0.44 eV, against a bar of 0.40 and 0.38 for predicting no change", "work of separation": "an error in a change of 1.04 J/m², against a bar of 0.45 and 0.54 for predicting no change"}}, "known_limit": "Against measurements of liquid metals on crystals with a gap, this method's works of separation did worse than predicting no change. They are those of ideal, clean faces, and can be many times the measured ones, above all on diamond, SiC and nitrides.", "warnings": ["Nothing tests how far the two crystals would react in time, or whether this interface could be grown. Other faces, endings or oxygen contents can give very different values."], "substrate": {"formula": "ZrO2", "space_group": "P4_2/nmc", "lattice_lengths_A": [3.596, 3.596, 5.201], "face": "(001)", "cells_in_the_ending": 1, "outer_planes_before_relaxing": "O, Zr at 1.0 Å, O at 2.1 Å, O at 2.6 Å", "on_the_relaxed_bare_face": "each element's outermost atom lies at a depth of 0.0 Å for O and 0.9 Å for Zr", "hse06_gap_eV": 5.69, "r2scan_rvv10_gap_without_spin_orbit_coupling_eV": 4.58, "spin_orbit_coupling_included": true, "bare_ionisation_energy_eV": 8.9, "bare_electron_affinity_eV": 3.21}, "film": {"formula": "Pd4S", "space_group": "P-42_1c", "lattice_lengths_A": [5.136, 5.136, 5.599], "face": "(001)", "cells_in_the_ending": 1, "outer_planes_before_relaxing": "Pd₂, Pd₂ at 1.0 Å, S at 1.9 Å, Pd₂ at 2.8 Å", "on_the_relaxed_bare_face": "each element's outermost atom lies at a depth of 0.0 Å for Pd and 1.7 Å for S", "note": "The lattice lengths are the unstrained crystal's, and the bare levels the strained film's.", "bare_work_function_eV": 4.72}, "fit": "1 cell of Pd₄S(001) on 2 of ZrO₂(001), with [100] along [110], in 25.9 Å² and 67 atoms; the film is strained by −1.0% and −1.0% in the plane and +1.5% along its normal", "values": {"electron_barrier_eV": 1.73, "hole_barrier_eV": 3.96, "work_of_separation_J_per_m2": 1.3, "shortest_distance_across_A": 2.13, "interface_dipole_eV": -0.21}, "standard_errors": {}, "definitions": {"electron_barrier_eV": "The substrate's conduction edge less the Fermi level.", "hole_barrier_eV": "The Fermi level less the substrate's valence edge.", "work_of_separation_J_per_m2": "The energy to part the interface into two relaxed slabs, with the film still strained.", "shortest_distance_across_A": "The shortest distance between an atom of the substrate and one of the film.", "interface_dipole_eV": "How far joining raises the film's levels against the substrate's, from where a common vacuum level puts them."}, "search": ["the learned potential PET-MAD, with D3's dispersion, relaxed 48 placings of 3 pairs of endings, and has a work of separation of 1.44 J/m² for this one", "ZrO₂ ends, before relaxing and in one cell of its face, in O, Zr at 1.0 Å, O at 2.1 Å, O at 2.6 Å", "Pd₄S ends, before relaxing and in one cell of its face, in Pd₂, Pd₂ at 1.0 Å, S at 1.9 Å, Pd₂ at 2.8 Å"], "other_endings": ["in the same DFT with Pd₄S ending in Pd₂, S at 0.9 Å, Pd₂ at 1.8 Å, Pd₂ at 2.8 Å, which ranks 0.11 J/m² behind: electron barrier 1.33 eV, hole barrier 4.36 eV, dipole +0.26 eV and work of separation 1.23 J/m², with a bare work function of 4.80 eV for Pd₄S and Pd–O nearest across (its joined cell's furthest atom, of Pd, moved 0.48 Å)", "in the same DFT with Pd₄S ending in S, Pd₂ at 0.9 Å, Pd₂ at 1.9 Å, S at 2.8 Å, which ranks 0.48 J/m² behind: electron barrier 1.85 eV, hole barrier 3.84 eV, dipole +0.26 eV and work of separation 0.80 J/m², with a bare work function of 5.31 eV for Pd₄S and Pd–O nearest across (its joined cell's furthest atom, of S, moved 0.64 Å)"], "bonding": "shortest distance across 2.13 Å (Pd–O, the film's atom first); contacts within 1.17 times their covalent radii and 0.7 Å of both atoms' shortest: Pd–O 7.7 per nm² at 2.13–2.22 Å, Pd–Zr 3.9 per nm² at 3.49 Å", "structure": {"cell_A": [[3.596, 3.596, 0.0], [-3.596, 3.596, 0.0], [0.0, 0.0, 46.08]], "symbols": "O Zr O O Zr O O Zr O O Zr O O Zr O O Zr O O Zr O O Zr O O Zr O O Zr O O Zr O O Zr O O Zr O O Zr O S Pd Pd Pd Pd S Pd Pd Pd Pd S Pd Pd Pd Pd S Pd Pd Pd Pd S Pd Pd Pd Pd", "substrate_atoms": 42, "positions_from_the_learned_potential_A": [[-1.82, 3.6, 6.99], [1.78, 1.8, 7.94], [-0.02, 1.81, 8.88], [-1.81, 3.6, 9.61], [3.58, 3.6, 10.58], [-0.01, 1.8, 11.59], [-1.8, 3.6, 12.19], [1.8, 1.8, 13.2], [-0.0, 1.8, 14.24], [-1.8, 3.6, 14.76], [0.0, 0.0, 15.8], [-0.0, 1.8, 16.84], [-1.8, 3.6, 17.36], [1.8, 1.8, 18.4], [0.0, 1.81, 19.45], [-1.79, 3.62, 19.99], [-3.58, 3.6, 20.98], [-0.13, 1.8, 22.02], [-1.92, 3.62, 22.63], [1.71, 1.79, 23.64], [-0.08, 1.92, 24.59], [1.78, 3.6, 6.99], [1.78, 5.4, 7.94], [-0.02, 5.4, 8.88], [1.78, 3.6, 9.61], [-0.02, 3.6, 10.58], [-0.01, 5.4, 11.59], [1.8, 3.6, 12.19], [1.8, 5.39, 13.2], [-0.0, 5.39, 14.24], [1.8, 3.6, 14.76], [-0.0, 3.6, 15.8], [-0.0, 5.39, 16.84], [1.8, 3.6, 17.36], [1.8, 5.39, 18.4], [0.0, 5.43, 19.44], [1.78, 3.62, 20.04], [-0.01, 3.61, 21.02], [-0.12, 5.42, 22.02], [1.62, 3.61, 22.77], [1.72, 5.44, 23.62], [-0.09, 5.58, 24.58], [-0.51, 1.19, 39.09], [1.0, 4.32, 38.27], [1.59, 1.65, 38.27], [-0.07, 6.84, 37.39], [-0.94, 2.72, 37.38], [-0.5, 4.78, 36.35], [0.95, 1.6, 35.52], [1.64, 4.35, 35.52], [-0.93, 3.3, 34.47], [-0.07, 6.26, 34.48], [-0.5, 1.18, 33.6], [1.0, 4.35, 32.71], [1.61, 1.61, 32.71], [-0.06, 6.88, 31.65], [-0.92, 2.68, 31.65], [-0.43, 4.76, 30.77], [1.05, 1.61, 29.94], [1.67, 4.37, 29.85], [-0.79, 3.37, 28.7], [0.02, 6.31, 28.91], [-0.38, 1.18, 27.96], [1.19, 4.82, 26.98], [1.56, 2.02, 27.18], [3.48, 3.5, 26.08], [-0.93, 3.45, 25.94]], "relaxed_positions_A": [[-1.82, 3.6, 6.99], [1.78, 1.8, 7.94], [-0.02, 1.81, 8.88], [-1.81, 3.6, 9.61], [3.58, 3.6, 10.58], [-0.01, 1.8, 11.59], [-1.8, 3.6, 12.19], [1.8, 1.8, 13.2], [0.0, 1.8, 14.24], [-1.8, 3.6, 14.76], [0.0, 0.0, 15.8], [0.0, 1.8, 16.84], [-1.8, 3.6, 17.36], [1.8, 1.8, 18.4], [0.0, 1.78, 19.42], [-1.8, 3.6, 19.99], [-3.59, 3.62, 21.0], [-0.16, 1.8, 21.99], [-1.85, 3.68, 22.64], [1.76, 1.8, 23.73], [-0.06, 1.91, 24.58], [1.78, 3.6, 6.99], [1.78, 5.4, 7.94], [-0.02, 5.4, 8.88], [1.78, 3.6, 9.61], [-0.02, 3.6, 10.58], [-0.01, 5.4, 11.59], [1.8, 3.6, 12.19], [1.8, 5.39, 13.2], [0.0, 5.39, 14.24], [1.8, 3.6, 14.76], [0.0, 3.6, 15.8], [0.0, 5.39, 16.84], [1.8, 3.6, 17.36], [1.8, 5.39, 18.4], [0.0, 5.4, 19.42], [1.78, 3.58, 20.02], [-0.01, 3.62, 21.03], [0.01, 5.43, 22.0], [1.68, 3.58, 22.76], [1.76, 5.46, 23.58], [-0.02, 5.65, 24.55], [-0.54, 1.21, 39.13], [0.97, 4.34, 38.31], [1.56, 1.67, 38.31], [-0.1, 6.86, 37.43], [-0.97, 2.75, 37.43], [-0.52, 4.8, 36.4], [0.93, 1.63, 35.56], [1.62, 4.38, 35.56], [-0.95, 3.32, 34.52], [-0.09, 6.28, 34.52], [-0.52, 1.21, 33.65], [0.97, 4.37, 32.76], [1.58, 1.63, 32.76], [-0.09, 6.9, 31.7], [-0.95, 2.7, 31.69], [-0.5, 4.79, 30.81], [0.98, 1.64, 29.97], [1.62, 4.4, 29.92], [-0.89, 3.4, 28.76], [-0.06, 6.33, 28.92], [-0.47, 1.2, 27.99], [1.09, 4.76, 27.01], [1.52, 1.96, 27.21], [3.42, 3.49, 26.12], [-1.02, 3.35, 25.98]], "largest_force_eV_per_A": 0.073}, "run_times": ["structure search with the learned potential PET-MAD and D3 (67 atoms): 256 s on 16 vCPUs (AMD EPYC).", "r²SCAN+rVV10 potentials and edges of a bulk crystal in our DFT code (6 atoms): 4 s on 16 vCPUs (AMD EPYC).", "HSE06 band edges of a bulk crystal in our DFT code (6 atoms): 6 s on 16 vCPUs (AMD EPYC).", "r²SCAN+rVV10 relaxation of a slab in our DFT code, 7 runs (25 to 67 atoms): 51 to 826 s each on 16 vCPUs (Intel Xeon).", "r²SCAN+rVV10 single point of a slab in our DFT code, 7 runs (25 to 67 atoms): 20 to 203 s each on 16 vCPUs (AMD EPYC, Intel Xeon)."]}